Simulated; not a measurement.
{"property": "nucleation of a metal on a surface: a small cluster, flat against heaped", "metal": "Zn", "atoms": 4, "substrate": "Rh(111)", "series": ["Zn clusters on Rh(111), by the number of atoms", "Clusters of 4 atoms on Rh(111), by the metal", "Clusters of 4 Zn atoms, by the substrate"], "slab": "The slab was cut from the bulk crystal, and its lowest 32 atoms are held. Its cell has 64 atoms.", "method": "Plane-wave PAW DFT, with a dipole correction, a 3×3 k-mesh and 0.15 eV of Gaussian smearing, from which the energies are extrapolated to none. PBEsol (cutoff 420 eV) chose the structures. r²SCAN+rVV10 (450 eV) and RPBE (420 eV) relaxed those again wherever they give a value, with no wider search. Each of these has its own lattice constant. In the DFT code each final energy had a search for lower electronic states with collinear spins, which doesn't try every magnetic order. There is no spin–orbit, zero-point or thermal term, and no vibrations were calculated. The free atom is in each method's lowest state, which needn't be the real atom's.", "search": "The learned potentials PET-MAD-S v1.6.0 and PET-OMat-S v1.0.0 (with D3) relaxed 200 random, grown and altered starts, and any that split or came within 4.3 Å of its periodic image was dropped. PBEsol at 420 eV on a 2×2 k-mesh shifted off Γ began to relax 17 of their low structures, and went on with 6, of which 4 had the full settings. A potential also chose some of the relaxations' steps, but every structure here ends on DFT's own forces (at most 0.06 eV/Å, or 0.08 in the other relaxed methods).", "definitions": "A cluster is heaped if an atom sits on top of others, or stands over 1.2 Å above one and clearly further from the slab, so an upright one counts. Any other is called flat, and can be tilted, puckered or even three-dimensional. Either may be a saddle. One under which a bond of the slab has parted counts apart, as reacted. Reactions, alloying and defects weren't searched for. But for their difference, the energies are of the lower of flat and heaped, and a positive binding is a gain.", "known_errors": "This method missed our own marks against measurements. In r²SCAN+rVV10, dimers' binding on metals had a median error of 47% (0.09 eV; always guessing the measured median gives 34%), too strong in 6 of 14, with the right sign in 10 of 11 changes over 0.1 eV. Lone atoms' binding, nearly all on metals, had a median error of 26% (0.53 eV; always guessing the measured median gives 15%), too strong in 21 of 26, with the right sign in 48 of 62 changes over 0.1 eV. Whether the flat cluster of six is the lower gave the observed wetting in 50 of 59 pairs, and wrongly said 'wets' in 9 and 'does not wet' in 0, while guessing that metals alone are wetted gets 50. No nitride, silica or passivated face was among these. A search of twice the effort from another seed, on 25 random pairs of this sort, ended over 0.1 eV lower for 8 of 129 structures and as much higher for 1 (by at most 1.2 eV, or 11% of that one's binding against free atoms). It found 6 forms that the first hadn't, and missed 3. With a denser mesh (and a metal one layer thicker) or a wider sheet, the binding per atom of 12 clusters of four against free atoms moved by at most 0.09 eV (2%). Heaped less flat moved by at most 0.11 eV (10% of its mean size), but for one case whose new search missed the lowest heap, by 2.0 eV.", "doubts": ["Some of these results are doubtful; see the notes after them."], "energies_eV": {"heaped less flat, for the whole cluster (positive if flat is lower)": {"PBEsol": 1.13, "r²SCAN+rVV10": 1.22, "RPBE": 0.86}, "binding per atom, against lone adatoms": {"PBEsol": 0.11, "r²SCAN+rVV10": 0.12, "RPBE": 0.06}, "binding of the last atom, against a lone adatom": {"PBEsol": 0.13, "r²SCAN+rVV10": 0.15, "RPBE": 0.07}, "energy per atom over the bulk metal": {"PBEsol": -0.53, "r²SCAN+rVV10": -0.54, "RPBE": -0.55}, "binding per atom, against free atoms": {"PBEsol": 2.11, "r²SCAN+rVV10": 2.22, "RPBE": 1.29}, "binding against two clusters, of 2 and 2 atoms": {"PBEsol": 0.29, "r²SCAN+rVV10": 0.3, "RPBE": 0.17}}, "agreement_on_the_sign": {"heaped less flat, for the whole cluster (positive if flat is lower)": "all 3 methods agree", "binding per atom, against lone adatoms": "all 3 methods agree"}, "structures_in_PBEsol": {"surface_cell_ang": [[10.69, 0.0], [5.35, 9.26]], "flat": {"shape": "planar", "raised_atoms": 0, "distances_between_neighbours_ang": [2.65, 2.65, 2.66, 2.68], "each_atom's_nearest_in_the_slab_ang": ["Rh 2.53, Rh 2.55, Rh 2.58", "Rh 2.48, Rh 2.51, Rh 2.54", "Rh 2.51, Rh 2.53, Rh 2.53", "Rh 2.52, Rh 2.53, Rh 2.53"], "heights_over_the_clean_slab's_highest_atom_but_H_ang": [2.05, 1.99, 2.01, 2.02], "largest_move_of_a_slab_atom_but_H_ang": 0.07, "bader_charge_e": 0.98, "atoms'_Hirshfeld_moments_muB": [0.0, 0.0, 0.0, 0.0], "moment_of_the_cell_muB": 0.0, "work_function_eV": 4.39, "binding_within_the_cluster_lifted_off_and_frozen_eV": 0.8, "binding_of_that_frozen_cluster_to_the_slab_eV": 7.64, "distance_to_its_periodic_image_ang": 5.4, "atoms_from_its_middle_ang": ["Zn 0.33 -0.58 0.04", "Zn 2.99 -0.59 -0.03", "Zn -2.32 -0.57 0.00", "Zn -1.00 1.74 0.00"], "nearest_slab_atoms_ang": ["Rh 1.66 -1.38 -1.97", "Rh 4.37 -1.35 -1.98", "Rh -1.00 -1.39 -1.98", "Rh 0.37 1.01 -1.99", "Rh -2.39 1.01 -1.98", "Rh -1.00 3.32 -1.98", "Rh -3.70 -1.35 -1.98", "Rh 3.03 1.02 -1.99"]}, "heaped": {"shape": "three-dimensional", "raised_atoms": 1, "distances_between_neighbours_ang": [2.5, 2.5, 2.5, 2.9, 2.92, 2.92], "each_atom's_nearest_in_the_slab_ang": ["Rh 2.47, Rh 2.56, Rh 2.56", "Rh 2.47, Rh 2.56, Rh 2.57", "Rh 4.13", "Rh 2.47, Rh 2.56, Rh 2.57"], "heights_over_the_clean_slab's_highest_atom_but_H_ang": [2.01, 2.01, 3.86, 2.01], "largest_move_of_a_slab_atom_but_H_ang": 0.07, "bader_charge_e": 0.78, "atoms'_Hirshfeld_moments_muB": [0.0, 0.0, 0.0, 0.0], "moment_of_the_cell_muB": 0.0, "work_function_eV": 4.33, "binding_within_the_cluster_lifted_off_and_frozen_eV": 1.36, "binding_of_that_frozen_cluster_to_the_slab_eV": 5.94, "distance_to_its_periodic_image_ang": 7.8, "atoms_from_its_middle_ang": ["Zn 0.00 -1.69 -0.46", "Zn 1.45 0.85 -0.46", "Zn 0.00 -0.01 1.39", "Zn -1.45 0.85 -0.46"], "nearest_slab_atoms_ang": ["Rh 0.00 -3.15 -2.46", "Rh 2.72 1.57 -2.45", "Rh -2.73 1.57 -2.46", "Rh 0.00 1.60 -2.43", "Rh 1.38 -0.80 -2.43", "Rh -1.38 -0.80 -2.43"]}}, "lone_adatom": {"binding_against_the_free_atom_eV": {"PBEsol": 2.0, "r²SCAN+rVV10": 2.1, "RPBE": 1.24}, "in_PBEsol": {"each_atom's_nearest_in_the_slab_ang": ["Rh 2.49, Rh 2.49, Rh 2.49"], "heights_over_the_clean_slab's_highest_atom_but_H_ang": [1.93], "largest_move_of_a_slab_atom_but_H_ang": 0.06, "bader_charge_e": 0.34, "atoms'_Hirshfeld_moments_muB": [0.0], "moment_of_the_cell_muB": 0.0, "work_function_eV": 4.84}}, "free_atom's_unpaired_electrons": {"PBEsol": 0.0, "r²SCAN+rVV10": 0.0, "RPBE": 0.0}, "bulk_metal_cohesive_energy_eV": {"PBEsol": 1.58, "r²SCAN+rVV10": 1.69, "RPBE": 0.74}, "clean_slab_in_PBEsol": {"work_function_eV": 5.29}, "other_runs": "Those of the lone adatom, the clean slab and the other references are in this pair's record of two atoms, and each smaller cluster's in its own.", "notes_on_the_results": {"doubts": ["With 4 Zn a learned potential gave a lower structure that came too near its periodic image, such as an endless chain, so a larger cell may hold a lower and longer shape.", "The clean slab is magnetic in r²SCAN+rVV10, which may be an artefact, and the energies there include whatever of that magnetism the metal quenches."]}, "run_times": ["search for a cluster's structures on the learned potential PET-MAD-S v1.6.0 (68 atoms): 390 s on 8 vCPUs (AMD EPYC).", "search for a cluster's structures on the learned potential PET-OMat-S v1.0.0 (68 atoms): 217 s on 8 vCPUs (AMD EPYC).", "PBEsol points of a first look at a cluster (first steps chosen on PET-MAD-S v1.6.0, corrected to them), in the DFT code, 7 runs (68 atoms): 16 to 33 s each on one H100.", "PBEsol points of a first look at a cluster (first steps chosen on PET-OMat-S v1.0.0, corrected to them), in the DFT code, 10 runs (68 atoms): 15 to 18 s each on one H100.", "PBEsol points that relax a cluster, with the search for lower states (first steps chosen on PET-OMat-S v1.0.0, corrected to them), in the DFT code, 2 runs (68 atoms): 25 to 29 s each on one H100.", "PBEsol points that relax a cluster, with the search for lower states (first steps chosen on PET-MAD-S v1.6.0, corrected to them), in the DFT code, 2 runs (68 atoms): 27 to 28 s each on one H100.", "r²SCAN+rVV10 points that relax a cluster, with the search for lower states (first steps chosen on PET-OMat-S v1.0.0, corrected to them), in the DFT code, 2 runs (68 atoms): 44 to 52 s each on one H100.", "RPBE points that relax a cluster, with the search for lower states (first steps chosen on PET-OMat-S v1.0.0, corrected to them), in the DFT code, 2 runs (68 atoms): 28 to 31 s each on one H100.", "PBEsol single points of a cluster lifted off its slab, with the search for lower states, in the DFT code, 2 runs (4 atoms): 8 to 16 s each on one H100."]}